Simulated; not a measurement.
{"formula": "At3Cl2", "space_group": "P1", "property": "relaxed structure and formation energy", "method": {"name": "r²SCAN+rVV10", "program": "our DFT code", "known_error": "On crystals of molecules or chains in our tests, it missed measured formation enthalpies by 0.07 eV per atom and volumes by 3% on average."}, "notes": ["A learned potential took the relaxation's first steps, and DFT finished it. No distortion of lower symmetry was looked for, except any that an order of spins or orbitals brings, so the crystal may be unstable against one.", "The values with spin–orbit coupling rest on a further run, with no atom moved. All the others leave it out. In our tests on six compounds, our DFT code and VASP differed by 0.01 eV per atom on average in the coupling's effect on the formation energy.", "The hull is built from a list of measured and predicted phases of these elements, in the same method. Most of those were relaxed by a learned potential and then loosely by DFT, which in a few left the potential's cell as it was.", "A label such as At1 counts that element's sites, in the structure's order.", "Nearly all the compounds of At from which the hull is built are copies of like elements' compounds, so a missing competing phase is likelier than usual.", "Spin–orbit coupling, left out unless a result names it, is strong in At. In our r²SCAN tests it raised four astatides' formation energies by 0.2 eV per At atom, lowered KAtF₄'s by as much, and narrowed the astatides' gaps by up to 0.9 eV.", "Astatine has no stable isotope, so this crystal is radioactive.", "Its two gaps alone don't show whether spin–orbit coupling has inverted the bands.", "With spin–orbit coupling a gap in r²SCAN+rVV10 is usually too narrow, unless the bands are inverted, so it needn't be nearer the real one than the gap without."], "caution": "Some of these results are doubtful; see the notes after them.", "structure": {"cell": {"a": 4.346, "b": 10.603, "c": 9.7, "alpha": 70.9, "beta": 81.85, "gamma": 81.56}, "sites": [["At", "1a", 0, 0, 0], ["At", "1a", 0.1611, 0.1016, 0.5783], ["At", "1a", 0.3476, 0.357, -0.0088], ["At", "1a", 0.5236, 0.8652, 0.4697], ["At", "1a", 0.6915, 0.6168, 0.1307], ["At", "1a", 0.8549, 0.6108, 0.418], ["Cl", "1a", 0.1113, 0.1333, 0.1694], ["Cl", "1a", 0.3779, 0.3062, 0.3955], ["Cl", "1a", 0.5597, 0.5899, -0.1367], ["Cl", "1a", 0.9099, 0.8916, 0.8]], "relaxed_in": "r²SCAN+rVV10", "before_relaxation": {"source": "a guess, made by putting other elements into another crystal's structure, with its cell estimated from like compounds, by learned potentials and a fit to DFT's volumes", "space_group": "P1", "cell": {"a": 5.226, "b": 8.71, "c": 11.661, "alpha": 79.79, "beta": 80.48, "gamma": 84.13}, "sites": [["At", "1a", 0, 0, 0], ["At", "1a", 0.0594, 0.1919, 0.6399], ["At", "1a", 0.3622, 0.2968, 0.1382], ["At", "1a", 0.4638, 0.9086, 0.568], ["At", "1a", 0.7161, 0.618, 0.2711], ["At", "1a", 0.8637, 0.6635, 0.4952], ["Cl", "1a", 0.1931, 0.0187, 0.1918], ["Cl", "1a", 0.3067, 0.3685, 0.4778], ["Cl", "1a", 0.5275, 0.5728, 0.0783], ["Cl", "1a", 0.7982, 0.9904, 0.8171]]}}, "values": {"formation_energy_eV_per_atom": -0.219, "energy_above_hull_meV_per_atom": 48, "band_gap_eV": 1.1, "gap_is_direct": false, "least_direct_gap_eV": 1.11, "density_g_per_cm3": 5.6, "volume_Å3_per_atom": 41.57, "magnetic_order": "none", "formation_energy_with_spin_orbit_eV_per_atom": -0.283, "band_gap_with_spin_orbit_eV": 0.64, "least_direct_gap_with_spin_orbit_eV": 0.81, "dimensions_of_bonding": 1, "is_polar": true, "nearest_neighbours_Å": {"At–Cl": 2.52, "At–At": 2.95}, "neighbours": {"At1 and At3": "2 Cl at 2.61 to 2.68 Å (169 to 173° apart)", "At2": "2 Cl at 2.52 and 2.77 Å (174° apart) and 1 At at 3.16 Å", "At4": "2 At at 3.02 and 3.16 Å (171° apart)", "At5": "1 Cl at 2.84 Å and 1 At at 2.95 Å (Cl–At–At 173°)", "At6": "2 At at 2.95 and 3.02 Å (106° apart)", "Cl1, Cl3 and Cl4": "2 At at 2.61 to 2.84 Å (91 to 106° apart)", "Cl2": "1 At at 2.52 Å"}, "lowest_mixture_of_other_formulas": [{"formula": "AtCl", "space_group": "P2_1/c", "share_of_atoms": 0.8, "formation_energy_eV_per_atom": -0.334, "structure_is_by_analogy": true}, {"formula": "At", "share_of_atoms": 0.2}], "energy_above_that_mixture_meV_per_atom": 48}, "notes_on_the_results": {"notes": ["The crystal's relaxation moved far from the starting structure.", "The strongest bonds, judged by their lengths, form chains, and the shortest contact between those is Cl–Cl at 3.58 Å.", "The crystal's relaxation began from a learned potential's guess, far from the starting structure, from which it couldn't be completed.", "The formation energy is relative to solid At₂ (a calculated form, as the solid has never been made) and Cl₂ molecules.", "Another structure of this formula, one built by analogy with a form of Br₃Cl₂, in space group P1 too but with its atoms arranged differently, lies 32 meV per atom above the crystal.", "No moments survive from a start with parallel spins.", "The band gap is indirect, from the zone-boundary point k = (0, 0, 0.5) to the zone-boundary point k = (0.5, 0.5, 0.5). The least direct gap lies at the zone-boundary point k = (0, 0, 0.5). Here k is in the reciprocal axes of the conventional cell.", "At its size, the gap in r²SCAN+rVV10 is typically 20 to 40% too narrow, by our tests, and can be under half the real one."]}, "run_times": {"relaxation_and_ground_state": ["The learned potential PET-MAD, first guess at the structure, which DFT may not use (10 atoms): 19 s on 4 vCPUs (AMD EPYC).", "Our DFT code, r²SCAN+rVV10 single point, 2 runs (10 atoms, 24 k-points, spin-polarised): 53 to 70 s each on 16 vCPUs (Intel Xeon).", "Our DFT code, r²SCAN+rVV10 single point (10 atoms, 16 k-points): 65 s on 4 vCPUs (Intel Xeon).", "Our DFT code, r²SCAN+rVV10 relaxation, unconverged, 13 runs (10 atoms): from 4.7 min (16 k-points, 40 steps) to 18 min (24 k-points, 40 steps) on 16 vCPUs, summing to 2.4 h.", "Our DFT code, r²SCAN+rVV10 relaxation, 3 runs (10 atoms): from 85 s (96 k-points, 2 steps) to 6.6 min (24 k-points, 19 steps) on 16 vCPUs (Intel Xeon), summing to 12 min.", "Our DFT code, r²SCAN+rVV10 single point with band energies, 2 runs (10 atoms, 24 k-points): 37 s (bands at 36 k-points) and 43 s (bands at 68 k-points) on 16 vCPUs (Intel Xeon).", "Our DFT code, r²SCAN+rVV10+SOC single point with band energies, 2 runs (10 atoms, 16 k-points): 80 s (bands at 11 k-points) and 18 min (with a search for the band edges over many further k-points) on 16 vCPUs.", "Together these used 48 vCPU-hours."]}}